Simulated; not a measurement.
{"subject": "Diffusion of W in place of Al, with one Al vacancy, along the Σ3 (111)[1-10] symmetric tilt boundary of IrAl (CsCl type)", "series": ["Vacancies, alone or with a guest, diffusing along the Σ3 (111)[1-10] symmetric tilt boundary of IrAl (CsCl type), in which the moving element changes", "Diffusion of W in place of Al, with one Al vacancy, along grain boundaries of IrAl (CsCl type), in which the boundary changes"], "method": "Plane-wave PAW r²SCAN, at a cutoff of 570 eV, with no spin–orbit coupling, zero-point energy, tunnelling or entropy. The periodic cell has 128 sites and one defect, 8.5 Å from its images. Its size is fixed, as are the atoms at its second boundary, 14.5 Å away. The perfect crystal's cell has 128 sites, and meshes that are about as dense. A learned potential proposed the defect's forms and the hops between them, some of several atoms at once, within about 4.5 Å of the boundary. An optimiser of ours then relaxed on r²SCAN's forces the forms that might be lowest, and the forms and saddles of the lowest routes, aiming at 0.03 eV/Å, on 6 k-points and with a Gaussian smearing of 0.25 eV. Those runs had no spin. It passed by those of the host's hops that the potential, corrected by the case's DFT results, put about 0.3 eV or more under their route's top. Hops in which atoms pass from site to site in a ring round the cell, or that take an antisite about half its width from the rest of the defect, were left out. Each relaxed hop was traced from end to end, in steps that move no atom by more than about 1 Å, so a short one may have no points but its ends and its top. No frequencies were calculated. Each energy is a single point on 32 k-points, with a search for lower electronic states, extrapolated from a smearing of 0.15 eV. There the program solves a few k-points and interpolates to the rest, and the search's trials take a coarser mesh. The other methods are such single points on r²SCAN's deciding structures, on 32 k-points, scaled to their own volume of IrAl: PBEsol (330 eV, lengths × 0.9984) and RPBE (330 eV, lengths × 1.0128). Lengths, charges and moments are r²SCAN's. A route is a chain of hops that carries W on without end, at least partly along the named direction, and its migration barrier is its highest point over that defect's lowest form. A guest and its vacancy or extra atom travel together, within about half the cell's width, so routes on which they part are left out. Of the host's atoms only Al was sent from site to site, so forms and routes with antisites weren't sought, though any that turned up count. They could raise or lower the barrier. Each migration barrier counts from the lowest state in its own cell, so where the boundary binds the mover it can have a higher one than the crystal and still carry more.", "known_errors": "In random cases without a gap, a second search, twice as hard and on another potential, changed the easiest direction's value by 0.03 eV on average (2% of the mean value), and by over 0.1 eV in 4 of 32, and the other direction's by 0.02 eV on average (1% of the mean value), and by over 0.1 eV in 3 of 32. In tests, mostly of metals' grain boundaries, a new search in a cell of about twice the area changed the easiest direction's value by 0.15 eV on average (8% of the mean value), and by over 0.1 eV in 7 of 12, and the other direction's by 0.13 eV on average (6% of the mean value), and by over 0.1 eV in 3 of 11. One ordered boundary or interface at 0 K isn't a real one, which is more disordered and has many routes. Perfect IrAl is barely stable against vacancies, and in r²SCAN slightly unstable. ", "lab_check": "Too few measurements could be compared to pass or fail our migration barriers in conducting compounds. The mean error of r²SCAN was 1.56 eV for 3 loosely measured activation energies of guests in films of TiN (205% of their size, with all of ours too high). Such measurements disagree widely, and a film may have open gaps between its grains.", "clean_boundary": {"method": "r²SCAN", "crystal": "CsCl type", "sigma": 3, "disorientation_deg": 60.0, "energy_J_m2": 1.556, "excess_volume_A": 0.63, "work_of_separation_J_m2": 3.53, "roomiest_hole_radius_A": 2.11, "roomiest_hole_radius_in_the_bulk_A": 1.67, "repeat_in_coincidence_cells": 1, "found_by": "A search of 949 trials on interatomic potentials, ranked by the learned PET-MAD, varied the grains' slide, the boundary's number of atoms and its repeat, at the crystal's composition. r²SCAN relaxed the lowest candidates, and this is the lowest of those that ended soundly, or the simplest that ties with it."}, "in_the_perfect_crystal": [{"defect": "W in place of Al, with one Al vacancy", "searched": {"PET-MAD": {"starts": 20, "forms": 5, "paths": 5}, "r²SCAN": {"forms": 3, "paths": 1}}, "forms": [{"form": "A", "W": {"neighbours_A": {"Ir": [2.56, 2.56, 2.56, 2.56, 2.65, 2.65, 2.65, 2.65], "Al": [3.02, 3.02, 3.02, 3.02, 3.11]}, "next_atom_beyond_those_A": 4.16, "Voronoi_volume_A3": 14.0, "from_the_nearest_Al_site_A": 0.08, "Bader_charge_e": 1.27}, "emptiest_Al_site_before_it_was_emptied": {"neighbours_A": {"Ir": [2.59, 2.59, 2.59, 2.59, 2.59, 2.59, 2.59, 2.59], "Al": [2.99, 2.99, 2.99, 2.99, 2.99, 2.99]}, "next_atom_beyond_those_A": 4.23, "Voronoi_volume_A3": 13.4}, "nearest_atom_to_that_site_now_A": 2.59, "W_to_that_A": 2.91, "over_the_lowest_form_eV": {"r²SCAN": 0.0}}], "main_hops": [{"hop": 1, "between_forms": ["A", "A"], "atoms_that_move_A": [["W", 2.83]], "W_at_the_top": {"neighbours_A": {"Ir": [2.27, 2.42, 2.42]}, "next_atom_beyond_those_A": 2.76, "Voronoi_volume_A3": 17.5, "Bader_charge_e": 1.1}, "top_over_its_two_ends_eV": {"r²SCAN": [4.05, 4.05]}, "top_over_the_lowest_form_eV": {"r²SCAN": 4.05}}], "lowest_route_in_any_direction": {"hops_in_a_repeat": 5, "repeat_A": 2.99, "highest_hop": 1, "migration_barrier_eV": {"r²SCAN": 4.05, "PBEsol": 3.97, "RPBE": 3.6}}}], "at_the_boundary": [{"defect": "W in place of Al, with one Al vacancy", "searched": {"PET-MAD": {"starts": 47, "forms": 35, "paths": 49}, "r²SCAN": {"forms": 6, "paths": 3}}, "forms": [{"form": "A", "W": {"height_A": 0.12, "neighbours_A": {"Ir": [2.63, 2.64, 2.64, 2.78, 2.78, 2.78, 2.86, 3.05], "Al": [3.1, 3.1, 3.1, 3.21, 3.21, 3.21]}, "next_atom_beyond_those_A": 4.23, "Voronoi_volume_A3": 17.0, "from_the_nearest_Al_site_A": 0.12, "Bader_charge_e": 1.24}, "emptiest_Al_site_before_it_was_emptied": {"height_A": 1.96, "neighbours_A": {"Ir": [2.53, 2.53, 2.53, 2.65, 2.65, 2.65, 2.7], "Al": [3.05, 3.05, 3.05, 3.13, 3.13, 3.13]}, "next_atom_beyond_those_A": 3.92, "Voronoi_volume_A3": 15.2}, "nearest_atom_to_that_site_now_A": 2.61, "W_to_that_A": 5.22, "over_the_lowest_form_eV": {"r²SCAN": 0.0}}, {"form": "B", "W": {"height_A": 0.09, "neighbours_A": {"Ir": [2.68, 2.68, 2.69, 2.74, 2.76, 2.76, 2.86, 3.02], "Al": [3.12, 3.12, 3.17, 3.18, 3.18, 3.19]}, "next_atom_beyond_those_A": 4.22, "Voronoi_volume_A3": 17.1, "from_the_nearest_Al_site_A": 0.09, "Bader_charge_e": 1.18}, "emptiest_Al_site_before_it_was_emptied": {"height_A": 3.79, "neighbours_A": {"Ir": [2.5, 2.58, 2.58, 2.58, 2.59, 2.6, 2.6, 2.6], "Al": [2.98, 2.98, 2.98, 3.05, 3.05, 3.05]}, "next_atom_beyond_those_A": 4.22, "Voronoi_volume_A3": 13.3}, "nearest_atom_to_that_site_now_A": 2.43, "W_to_that_A": 4.42, "over_the_lowest_form_eV": {"r²SCAN": 0.02}}, {"form": "C", "W": {"height_A": 0.09, "neighbours_A": {"Ir": [2.63, 2.67, 2.67, 2.69, 2.71, 2.81, 2.81, 2.85, 3.01], "Al": [3.1, 3.1, 3.17, 3.17, 3.38]}, "next_atom_beyond_those_A": 4.07, "Voronoi_volume_A3": 16.2, "from_the_nearest_Al_site_A": 0.1, "Bader_charge_e": 1.21}, "emptiest_Al_site_before_it_was_emptied": {"height_A": 1.96, "neighbours_A": {"Ir": [2.53, 2.53, 2.53, 2.65, 2.65, 2.65, 2.7], "Al": [3.05, 3.05, 3.05, 3.13, 3.13, 3.13]}, "next_atom_beyond_those_A": 3.92, "Voronoi_volume_A3": 15.2}, "nearest_atom_to_that_site_now_A": 1.5, "W_to_that_A": 3.1, "host_atoms_well_off_their_sites": 1, "over_the_lowest_form_eV": {"r²SCAN": 0.1}}, {"form": "D", "W": {"height_A": 0.67, "neighbours_A": {"Ir": [2.47, 2.52, 2.52, 2.86, 2.87, 3.09], "Al": [2.79, 2.87, 2.88]}, "next_atom_beyond_those_A": 3.46, "Voronoi_volume_A3": 18.2, "from_the_nearest_Al_site_A": 1.33, "Bader_charge_e": 0.98}, "emptiest_Al_site_before_it_was_emptied": {"height_A": 0.0, "neighbours_A": {"Ir": [2.76, 2.76, 2.76, 2.76, 2.76, 2.76, 2.97, 2.97], "Al": [3.13, 3.13, 3.13, 3.13, 3.13, 3.13]}, "next_atom_beyond_those_A": 4.23, "Voronoi_volume_A3": 17.4}, "nearest_atom_to_that_site_now_A": 2.2, "W_to_that_A": 2.2, "over_the_lowest_form_eV": {"r²SCAN": 1.08}}], "main_hops": [{"hop": 1, "between_forms": ["D", "C"], "atoms_that_move_A": [["W", 2.21], ["Ir", 2.09]], "W_at_the_top": {"height_A": 0.35, "neighbours_A": {"Ir": [2.39, 2.52, 2.52, 2.66, 2.66, 2.77], "Al": [2.75]}, "next_atom_beyond_those_A": 3.37, "Voronoi_volume_A3": 17.4, "Bader_charge_e": 1.12}, "top_over_its_two_ends_eV": {"r²SCAN": [1.01, 1.99]}, "top_over_the_lowest_form_eV": {"r²SCAN": 2.09}}], "lowest_route_along_[1-10]": {"hops_in_a_repeat": 12, "repeat_A": {"[1-10]": 2.12, "[11-2]": 3.67}, "highest_hop": 1, "migration_barrier_eV": {"r²SCAN": 2.09, "PBEsol": 2.03, "RPBE": 1.8}}, "lowest_route_along_[11-2]": {"hops_in_a_repeat": 12, "repeat_A": {"[1-10]": 2.12, "[11-2]": 3.67}, "highest_hop": 1, "migration_barrier_eV": {"r²SCAN": 2.09, "PBEsol": 2.03, "RPBE": 1.8}}}], "result": {"in the perfect crystal": {"migration_barrier_eV": {"r²SCAN": 4.05, "PBEsol": 3.97, "RPBE": 3.6}}, "along [1-10]": {"migration_barrier_eV": {"r²SCAN": 2.09, "PBEsol": 2.03, "RPBE": 1.8}}, "along [11-2]": {"migration_barrier_eV": {"r²SCAN": 2.09, "PBEsol": 2.03, "RPBE": 1.8}}, "easiest_direction_less_the_perfect_crystal_eV": {"r²SCAN": -1.96, "PBEsol": -1.94, "RPBE": -1.8}, "with_the_segregation_energy_counted": {"about": "That difference plus the segregation energy is the change in the activation energy of the flux that this defect carries, while it's dilute and in equilibrium with the perfect crystal. A strongly bound one soon fills its sites, and then gains less. Another defect may carry more.", "easiest_direction_less_the_perfect_crystal_eV": {"r²SCAN": -2.78, "PBEsol": -2.72, "RPBE": -2.49}, "agreement": "The methods agree on the sign. In r²SCAN, PBEsol and RPBE that flux has a lower activation energy along the boundary. They span 0.29 eV, or 10% of the largest."}, "log10_rates": {"about": "The common logarithm of (kT/h) exp(−E/kT), per second, with that migration barrier as E. The prefactor is assumed, and entropies and correlation are left out, so it may be off by a few powers of ten. It's for a defect that is already there.", "at_100_C": {"easiest direction": {"r²SCAN": -15.3, "PBEsol": -14.5, "RPBE": -11.4, "spread": 3.9}, "perfect crystal": {"r²SCAN": -41.8, "PBEsol": -40.7, "RPBE": -35.7, "spread": 6.1}}, "at_400_C": {"easiest direction": {"r²SCAN": -2.5, "PBEsol": -2.1, "RPBE": -0.3, "spread": 2.2}, "perfect crystal": {"r²SCAN": -17.2, "PBEsol": -16.6, "RPBE": -13.8, "spread": 3.4}}}}, "structures": {"of": "W in place of Al, with one Al vacancy, at the boundary, relaxed in r²SCAN", "cell_A": [[8.4672, 0.0, 0.0], [4.2336, 7.3328, 0.0], [0.0, 0.0, 28.9184]], "boundary_at_z_A": 14.46, "symbols": "Ir Ir Ir Ir Ir Ir Ir Ir Al Al Al Al Al Al Al Al Al Al Al Al Ir Ir Ir Ir Ir Ir Ir Ir Ir Ir Ir Ir Ir Ir Ir Ir Ir Ir Ir Ir Ir Ir Ir Ir Ir Ir Ir Ir Ir Ir Ir Ir Ir Ir Ir Ir Ir Ir Ir Ir Ir Ir Ir Ir Ir Ir Ir Ir Ir Ir Ir Ir Ir Ir Ir Ir Al Al Al Al Al Al Al Al Al Al Al Al Al Al Al Al Al Al Al Al Al Al Al Al Al Al Al Al Al Al Al Al Al Al Al Al Al Al Al Al Al Al Al Al Al Al Al Al Al Al W", "lowest_form_A": [[3.18, 3.06, 1.29], [3.18, 3.06, 27.63], [5.29, 6.72, 1.29], [5.29, 6.72, 27.63], [7.41, 3.06, 1.29], [7.41, 3.06, 27.63], [9.53, 6.72, 1.29], [9.53, 6.72, 27.63], [3.18, 0.61, 0.0], [1.06, 1.83, 1.96], [1.06, 1.83, 26.96], [5.29, 4.28, 0.0], [3.18, 5.5, 1.96], [3.18, 5.5, 26.96], [7.41, 0.61, 0.0], [5.29, 1.83, 1.96], [5.29, 1.83, 26.96], [9.53, 4.28, 0.0], [7.41, 5.5, 1.96], [7.41, 5.5, 26.96], [3.18, 0.61, 2.97], [1.06, 1.83, 4.66], [3.18, 3.06, 6.37], [3.18, 0.62, 8.08], [1.07, 1.84, 9.8], [3.18, 3.06, 11.48], [3.18, 0.69, 13.17], [3.18, 0.65, 15.73], [3.18, 3.06, 17.39], [1.06, 1.84, 19.1], [3.18, 0.61, 20.82], [3.18, 3.06, 22.53], [1.06, 1.83, 24.25], [3.18, 0.61, 25.94], [5.29, 4.28, 2.97], [3.18, 5.5, 4.66], [5.3, 6.72, 6.39], [5.29, 4.28, 8.09], [3.18, 5.49, 9.8], [5.29, 6.73, 11.53], [5.22, 4.24, 13.17], [5.26, 4.26, 15.73], [5.3, 6.72, 17.4], [3.18, 5.5, 19.1], [5.29, 4.28, 20.82], [5.29, 6.72, 22.53], [3.18, 5.5, 24.25], [5.29, 4.28, 25.94], [7.41, 0.61, 2.97], [5.29, 1.83, 4.66], [7.41, 3.06, 6.39], [7.41, 0.61, 8.1], [5.29, 1.84, 9.8], [7.41, 3.05, 11.53], [7.42, 0.62, 13.23], [7.41, 0.61, 15.72], [7.41, 3.07, 17.4], [5.29, 1.84, 19.1], [7.41, 0.61, 20.82], [7.41, 3.06, 22.53], [5.29, 1.83, 24.25], [7.41, 0.61, 25.94], [9.52, 4.28, 2.97], [7.41, 5.5, 4.67], [9.53, 6.72, 6.39], [9.53, 4.28, 8.09], [7.41, 5.5, 9.82], [9.54, 6.73, 11.53], [9.6, 4.24, 13.17], [9.56, 4.26, 15.73], [9.52, 6.72, 17.4], [7.41, 5.5, 19.11], [9.53, 4.28, 20.82], [9.53, 6.72, 22.53], [7.41, 5.5, 24.25], [9.52, 4.28, 25.94], [3.18, 3.06, 3.79], [3.18, 0.61, 5.5], [1.06, 1.83, 7.24], [3.18, 3.06, 8.96], [3.18, 0.57, 10.69], [1.05, 1.82, 12.46], [1.05, 1.83, 16.41], [3.18, 0.62, 18.23], [3.18, 3.06, 19.93], [1.06, 1.83, 21.68], [3.18, 0.61, 23.42], [3.18, 3.06, 25.13], [5.29, 6.72, 3.79], [5.3, 4.28, 5.5], [3.18, 5.5, 7.24], [5.3, 6.72, 8.99], [5.33, 4.3, 10.69], [3.18, 5.53, 12.46], [5.38, 6.68, 14.39], [3.18, 5.51, 16.41], [5.29, 4.28, 18.23], [5.29, 6.72, 19.93], [3.18, 5.5, 21.68], [5.29, 4.28, 23.42], [5.29, 6.72, 25.13], [7.41, 3.06, 3.79], [7.41, 0.61, 5.5], [5.3, 1.83, 7.24], [7.41, 3.06, 8.99], [7.41, 0.61, 10.7], [5.32, 1.82, 12.46], [7.42, 3.16, 14.39], [5.3, 1.83, 16.41], [7.41, 0.61, 18.23], [7.41, 3.06, 19.93], [5.29, 1.83, 21.68], [7.41, 0.61, 23.42], [7.41, 3.06, 25.13], [9.53, 6.72, 3.79], [9.53, 4.28, 5.5], [7.41, 5.5, 7.27], [9.53, 6.72, 8.99], [9.49, 4.3, 10.69], [9.45, 6.68, 14.39], [7.41, 5.5, 16.38], [9.53, 4.28, 18.23], [9.53, 6.72, 19.93], [7.41, 5.5, 21.68], [9.53, 4.28, 23.42], [9.53, 6.72, 25.13], [3.18, 3.06, 14.34]], "top_of_the_easiest_route_A": [[3.18, 3.06, 1.29], [3.18, 3.06, 27.63], [5.29, 6.72, 1.29], [5.29, 6.72, 27.63], [7.41, 3.06, 1.29], [7.41, 3.06, 27.63], [9.53, 6.72, 1.29], [9.53, 6.72, 27.63], [3.18, 0.61, 0.0], [1.06, 1.83, 1.96], [1.06, 1.83, 26.96], [5.29, 4.28, 0.0], [3.18, 5.5, 1.96], [3.18, 5.5, 26.96], [7.41, 0.61, 0.0], [5.29, 1.83, 1.96], [5.29, 1.83, 26.96], [9.53, 4.28, 0.0], [7.41, 5.5, 1.96], [7.41, 5.5, 26.96], [3.18, 0.61, 2.97], [1.06, 1.84, 4.67], [3.18, 3.06, 6.38], [3.2, 0.62, 8.08], [1.08, 1.84, 9.82], [3.19, 3.06, 11.6], [3.36, 0.49, 13.11], [3.11, 0.62, 15.76], [3.17, 3.05, 17.4], [1.03, 1.82, 19.11], [3.16, 0.61, 20.83], [3.17, 3.05, 22.53], [1.05, 1.83, 24.25], [3.17, 0.61, 25.95], [5.3, 4.28, 2.97], [3.18, 5.5, 4.66], [5.3, 6.73, 6.38], [5.3, 4.28, 8.09], [3.21, 5.51, 9.8], [5.33, 6.73, 11.5], [5.29, 4.28, 13.22], [5.3, 4.28, 15.74], [5.28, 6.7, 17.42], [3.16, 5.5, 19.1], [5.28, 4.27, 20.83], [5.28, 6.72, 22.54], [3.17, 5.5, 24.25], [5.29, 4.28, 25.95], [7.41, 0.61, 2.98], [5.3, 1.84, 4.66], [7.42, 3.06, 6.38], [7.42, 0.62, 8.11], [5.32, 1.86, 9.8], [7.44, 3.08, 11.5], [8.68, 1.35, 13.36], [7.31, 0.55, 15.63], [7.38, 3.05, 17.42], [5.28, 1.82, 19.1], [7.4, 0.6, 20.82], [7.4, 3.05, 22.54], [5.29, 1.83, 24.25], [7.4, 0.61, 25.94], [9.53, 4.28, 2.97], [7.42, 5.5, 4.66], [9.54, 6.73, 6.38], [9.55, 4.29, 8.08], [7.42, 5.5, 9.77], [9.61, 6.77, 11.44], [9.52, 4.5, 13.11], [9.5, 4.22, 15.76], [9.51, 6.71, 17.39], [7.4, 5.49, 19.11], [9.52, 4.27, 20.83], [9.52, 6.72, 22.53], [7.4, 5.5, 24.25], [9.52, 4.28, 25.95], [3.18, 3.06, 3.79], [3.18, 0.62, 5.5], [1.07, 1.84, 7.27], [3.19, 3.06, 9.0], [3.19, 0.64, 10.65], [0.96, 1.78, 16.47], [3.17, 0.61, 18.24], [3.16, 3.05, 19.92], [1.05, 1.83, 21.68], [3.17, 0.61, 23.42], [3.17, 3.05, 25.13], [5.3, 6.73, 3.79], [5.3, 4.28, 5.5], [3.19, 5.51, 7.24], [5.31, 6.74, 8.98], [5.3, 4.28, 10.7], [3.22, 5.59, 12.48], [5.37, 6.64, 14.54], [3.15, 5.48, 16.35], [5.26, 4.26, 18.25], [5.28, 6.71, 19.94], [3.16, 5.5, 21.67], [5.28, 4.27, 23.42], [5.29, 6.72, 25.13], [7.42, 3.06, 3.79], [7.42, 0.62, 5.51], [5.31, 1.84, 7.24], [7.43, 3.06, 8.98], [7.48, 0.65, 10.84], [5.39, 1.83, 12.48], [7.37, 3.16, 14.54], [5.26, 1.82, 16.35], [7.38, 0.59, 18.16], [7.39, 3.04, 19.94], [5.28, 1.82, 21.67], [7.4, 0.61, 23.41], [7.4, 3.05, 25.13], [9.53, 6.73, 3.79], [9.54, 4.28, 5.5], [7.42, 5.5, 7.23], [9.55, 6.74, 8.97], [9.56, 4.28, 10.65], [7.34, 5.46, 12.44], [9.46, 6.68, 14.55], [7.39, 5.49, 16.41], [9.52, 4.27, 18.24], [9.51, 6.72, 19.93], [7.4, 5.49, 21.68], [9.52, 4.27, 23.42], [9.52, 6.72, 25.13], [2.18, 2.48, 14.11]]}, "run_times": ["search for forms and paths on the learned potential PET-MAD (127 atoms): 1,073 s on 16 vCPUs (AMD EPYC).", "force constants on the learned potential PET-MAD, from which DFT's optimiser starts, 4 runs (127 atoms): 28 to 81 s each on 8 vCPUs (AMD EPYC, Intel Xeon).", "r²SCAN relaxations of forms, paths and saddles in the DFT code, 4 runs (127 atoms): 24 to 50 s each on one H100.", "search for forms and paths on the learned potential PET-MAD, 6 runs (127 atoms): 2 to 231 s each on 8 vCPUs (AMD EPYC, Intel Xeon).", "r²SCAN single point, with a search for lower electronic states, in the DFT code, 7 runs (127 atoms): 40 to 57 s each on one H100.", "PBEsol stresses of the perfect crystal, for its lattice, in the DFT code (2 atoms): 8 s on 16 vCPUs (AMD EPYC).", "PBEsol single point, with a search for lower electronic states, in the DFT code, 5 runs (127 atoms): 18 to 32 s each on one H100.", "RPBE stresses of the perfect crystal, for its lattice, in the DFT code (2 atoms): 8 s on 16 vCPUs (AMD EPYC).", "RPBE single point, with a search for lower electronic states, in the DFT code, 5 runs (127 atoms): 19 to 23 s each on one H100.", "r²SCAN single point, with a search for lower electronic states, in the DFT code (128 atoms): 44 s on one H200.", "PBEsol single point, with a search for lower electronic states, in the DFT code (128 atoms): 16 s on one H200.", "RPBE single point, with a search for lower electronic states, in the DFT code (128 atoms): 17 s on one H200.", "r²SCAN relaxations of forms, paths and saddles in the DFT code, 3 runs (127 atoms): 432 to 2,486 s each on 8 vCPUs (AMD EPYC, AMD EPYC 9755, Intel Xeon 6975P-C).", "r²SCAN single point, with a search for lower electronic states, in the DFT code (128 atoms): 322 s on 16 vCPUs (AMD EPYC).", "PBEsol single point, with a search for lower electronic states, in the DFT code (128 atoms): 93 s on 16 vCPUs (AMD EPYC).", "RPBE single point, with a search for lower electronic states, in the DFT code (128 atoms): 83 s on 16 vCPUs (AMD EPYC)."]}